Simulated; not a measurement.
{"material": "P6₃/mcm Ti₅Si₃(0001) on P-3m1 HfS₂(0001)", "family": "metals on semiconductors and insulators", "design": {"substrate": "HfS2", "film": "Ti5Si3", "fit": 1}, "method": "One abrupt interface between two stoichiometric slabs in vacuum, at 0 K, with the film strained to the substrate. Each crystal was relaxed beforehand in r²SCAN+rVV10 in VASP. The learned potential PET-MAD ranked its faces and endings, and with D3 chose the arrangement, and but for a ferromagnet set the film's thinning and inner displacements and each slab's far face, which DFT holds as they are. r²SCAN+rVV10 in our DFT code (PAW, 480 eV, dipole correction) relaxed up to 6 Å on each side of the interface, and the same atoms of each slab alone, for up to three pairs of endings. The values are those of the pair with the highest work of separation less what its two cuts cost in the potential. Band edges are those of the unstrained bulk crystals in HSE06, plus any spin–orbit shift from r²SCAN in VASP, lined up by the atoms' potentials in each slab's middle, and followed to the interface along any field there.", "check_against_measurements": {"summary": "The barriers were compared with published measurements on 249 pairs, whatever face was measured and with a pair's two barriers related by its measured gap, and were 0.45 eV off for electrons and 0.53 for holes (root mean square), with the largest misses on wide gaps. Their differences between two substrates under one metal beat predicting none, though for electrons only narrowly without the gaps of over 5 eV, but those between two metals on one substrate didn't: they were 0.44 eV off against 0.38, though 70% of those measured at 0.2 eV or more had the right sign. The works were compared with those of 62 pairs, mostly from liquid drops on ceramics or glass and then raised by 28% (the median by which the solid metals' calculated surface energies exceed their liquids' measured surface tensions), and were 0.76 J/m² too high on average, most of all on nitrides, SiC and diamond, and their differences were worse than predicting none (1.04 against 0.54 J/m²). The dipole is unchecked. Where two metals' barriers were calculated to differ by 0.65 eV or more, the measured difference was typically a third of that, so a ranking of metals is the calculation's, and may not hold in real contacts. The 25 electron barriers that were calculated at 0.6 eV or less, with 1.5 eV or more for holes, were 0.5 eV too low on average. About a fifth of the library was added after this comparison: most of its magnets, ordered alloys and semimetals, every crystal of over 24 atoms, and those with Pr, Nd or a noble gas. Eleven electron barriers with those metals, seven of them Cr's, were then 0.77 eV off, or 0.43 without Cr on BN, which was 2.2 eV too low. Three more were stopped unfinished.", "properties": {"electron barrier": {"bar": "missed, with an error in a change of substrate of 0.63 eV, against a bar of 0.40 and 1.31 for predicting no change", "least_change_taken_as_resolved": "0.65 eV"}, "hole barrier": {"bar": "missed, with an error in a change of substrate of 0.80 eV, against a bar of 0.40 and 1.71 for predicting no change", "least_change_taken_as_resolved": "0.8 eV"}}, "failed": {"a barrier's change between two metals on one substrate": "an error of 0.44 eV, against a bar of 0.40 and 0.38 for predicting no change", "work of separation": "an error in a change of 1.04 J/m², against a bar of 0.45 and 0.54 for predicting no change"}}, "known_limit": "Against measurements of liquid metals on crystals with a gap, this method's works of separation did worse than predicting no change. They are those of ideal, clean faces, and can be many times the measured ones, above all on diamond, SiC and nitrides. Where a line on other endings gives only their values, their warnings weren't printed. Such an ending may have a field, charge in its bands, next to no gap or rearranged atoms, as about half of those in a test of junctions did.", "warnings": ["Nothing tests whether the two crystals would react, or whether this interface could be grown. Other faces, endings or oxygen contents can give very different values."], "caution": "Some of these results are doubtful; see the notes after them.", "substrate": {"formula": "HfS2", "space_group": "P-3m1", "lattice_lengths_A": [3.63, 3.63, 5.885], "face": "(0001)", "cells_in_the_ending": 1, "outer_planes_before_relaxing": "S, Hf at 1.4 Å, S at 2.9 Å", "hse06_gap_eV": 1.85, "spin_orbit_coupling_included": true, "bare_ionisation_energy_eV": 6.81, "bare_electron_affinity_eV": 4.96}, "film": {"formula": "Ti5Si3", "space_group": "P6_3/mcm", "lattice_lengths_A": [7.44, 7.44, 5.104], "face": "(0001)", "cells_in_the_ending": 1, "outer_planes_before_relaxing": "Ti₂, Ti₃Si₃ at 1.3 Å, Ti₂ at 2.6 Å", "bare_work_function_eV": 2.8}, "fit": "1 cell of Ti₅Si₃(0001) on 4 of HfS₂(0001), with [2-1-10] along [11-20], in 45.6 Å² and 88 atoms; the film is strained by −2.4% and −2.4% in the plane and +1.1% along its normal", "values": {"electron_barrier_eV": 0.24, "hole_barrier_eV": 1.6, "work_of_separation_J_per_m2": 1.81, "shortest_distance_across_A": 2.39, "interface_dipole_eV": -2.4}, "standard_errors": {"electron_barrier_eV": 0.2, "hole_barrier_eV": 0.2}, "definitions": {"electron_barrier_eV": "The substrate's conduction edge less the Fermi level.", "hole_barrier_eV": "The Fermi level less the substrate's valence edge.", "work_of_separation_J_per_m2": "The energy to part the interface into two relaxed slabs, with the film still strained.", "shortest_distance_across_A": "The shortest distance between an atom of the substrate and one of the film.", "interface_dipole_eV": "How far joining raises the film's levels against the substrate's, from where a common vacuum level puts them.", "standard_errors": "Rough allowances for tied endings, a field in a slab or charge in r²SCAN's bands. They aren't statistical, and leave out the method's own error."}, "search": ["the learned potential PET-MAD, with D3's dispersion, relaxed 32 placings of 3 pairs of endings, and has a work of separation of 2.08 J/m² for this one", "HfS₂ ends, before relaxing and in one cell of its face, in S, Hf at 1.4 Å, S at 2.9 Å", "Ti₅Si₃ ends, before relaxing and in one cell of its face, in Ti₂, Ti₃Si₃ at 1.3 Å, Ti₂ at 2.6 Å"], "other_endings": ["in the same DFT with Ti₅Si₃ ending in Ti, Ti₃Si₃ at 1.3 Å, Ti₂ at 2.6 Å, which ranks 0.41 J/m² behind: electron barrier 0.35 eV, hole barrier 1.50 eV, dipole −2.17 eV and work of separation 1.45 J/m²", "in the same DFT with Ti₅Si₃ ending in Ti₃Si₃, Ti₂ at 1.3 Å, Ti₃Si₃ at 2.6 Å, which ranks 1.08 J/m² behind: electron barrier 0.23 eV, hole barrier 1.61 eV, dipole −0.77 eV and work of separation 0.72 J/m²"], "bonding": "shortest distance across 2.39 Å (Ti–S, the film's atom first); contacts within 1.17 times their covalent radii and 0.7 Å of both atoms' shortest: Ti–S 26.3 per nm² at 2.39–2.97 Å, Ti–Hf 2.2 per nm² at 2.89 Å", "structure": {"cell_A": [[7.26, 0.0, 0.0], [-3.63, 6.287, 0.0], [0.0, 0.0, 48.0]], "symbols": "S Hf S S Hf S S Hf S S Hf S S Hf S S Hf S S Hf S S Hf S S Hf S S Hf S S Hf S S Hf S S Hf S S Hf S S Hf S S Hf S Ti Ti Ti Si Si Si Ti Ti Ti Ti Ti Si Si Si Ti Ti Ti Ti Ti Si Si Si Ti Ti Ti Ti Ti Si Si Si Ti Ti Ti Ti Ti Si Si Si Ti Ti", "substrate_atoms": 48, "positions_from_the_learned_potential_A": [[1.81, 1.04, 7.37], [3.62, 6.27, 8.81], [-0.0, 2.09, 10.24], [1.81, 1.05, 13.25], [0.0, 0.0, 14.69], [-0.0, 2.1, 16.12], [1.81, 1.05, 19.14], [0.0, 0.0, 20.57], [-0.0, 2.1, 22.01], [1.85, 1.08, 24.98], [-3.58, 6.28, 26.36], [-0.06, 2.05, 27.83], [-0.0, 4.18, 7.37], [5.44, 3.13, 8.81], [-1.82, 5.23, 10.24], [-0.0, 4.19, 13.25], [5.44, 3.14, 14.69], [-1.81, 5.24, 16.12], [-0.0, 4.19, 19.14], [5.44, 3.14, 20.57], [-1.81, 5.24, 22.01], [0.08, 4.28, 24.94], [-1.79, 3.17, 26.22], [-1.7, 5.22, 27.81], [5.44, 1.04, 7.37], [-0.01, 6.27, 8.81], [3.63, 2.09, 10.24], [5.44, 1.05, 13.25], [3.63, 0.0, 14.69], [3.63, 2.1, 16.12], [5.44, 1.05, 19.14], [3.63, 0.0, 20.57], [3.63, 2.1, 22.01], [5.49, 1.0, 24.93], [3.68, 0.06, 26.39], [3.65, 2.23, 27.84], [3.63, 4.18, 7.37], [1.81, 3.13, 8.81], [1.81, 5.23, 10.24], [3.63, 4.19, 13.25], [1.81, 3.14, 14.69], [1.81, 5.24, 16.12], [3.63, 4.19, 19.14], [1.81, 3.14, 20.57], [1.81, 5.24, 22.01], [3.58, 4.22, 24.93], [1.8, 3.18, 26.4], [1.85, 5.26, 28.15], [0.1, 5.27, 40.52], [6.36, 0.5, 40.52], [2.73, 3.74, 40.52], [-2.56, 5.26, 40.63], [0.43, 2.8, 40.63], [4.06, 1.44, 40.63], [-1.78, 3.17, 39.51], [1.85, 1.07, 39.51], [3.64, 5.26, 38.07], [0.95, 3.71, 38.07], [4.58, 0.53, 38.07], [-1.02, 5.26, 38.1], [-0.35, 1.46, 38.11], [3.28, 2.78, 38.1], [1.85, 1.07, 36.81], [-1.78, 3.17, 36.81], [0.06, 5.26, 35.52], [6.37, 0.53, 35.52], [2.75, 3.72, 35.52], [-2.55, 5.26, 35.52], [0.42, 2.78, 35.52], [4.05, 1.46, 35.52], [-1.78, 3.16, 34.23], [1.85, 1.07, 34.23], [3.64, 5.26, 32.96], [0.96, 3.71, 32.97], [4.59, 0.53, 32.98], [-1.01, 5.26, 32.94], [-0.34, 1.45, 32.92], [3.28, 2.78, 32.91], [1.86, 1.06, 31.65], [-1.77, 3.17, 31.67], [0.11, 5.26, 30.38], [6.37, 0.51, 30.31], [2.75, 3.71, 30.26], [-2.55, 5.26, 30.52], [0.44, 2.78, 30.53], [4.06, 1.44, 30.53], [-1.77, 3.17, 29.14], [1.85, 1.06, 28.96]], "relaxed_positions_A": [[1.81, 1.04, 7.37], [3.62, 6.27, 8.81], [-0.0, 2.09, 10.24], [1.81, 1.05, 13.25], [0.0, 0.0, 14.69], [0.0, 2.1, 16.12], [1.81, 1.05, 19.14], [0.0, 0.0, 20.57], [0.0, 2.1, 22.01], [1.84, 1.08, 24.96], [-3.51, 6.28, 26.43], [-0.09, 2.0, 27.89], [-0.0, 4.18, 7.37], [5.44, 3.13, 8.81], [-1.82, 5.23, 10.24], [0.0, 4.19, 13.25], [5.44, 3.14, 14.69], [-1.81, 5.24, 16.12], [0.0, 4.19, 19.14], [5.44, 3.14, 20.57], [-1.81, 5.24, 22.01], [0.09, 4.28, 25.0], [-1.79, 3.17, 26.23], [-1.65, 5.21, 27.87], [5.44, 1.04, 7.37], [-0.01, 6.27, 8.81], [3.63, 2.09, 10.24], [5.44, 1.05, 13.25], [3.63, 0.0, 14.69], [3.63, 2.1, 16.12], [5.44, 1.05, 19.14], [3.63, 0.0, 20.57], [3.63, 2.1, 22.01], [5.5, 0.99, 25.0], [3.63, 0.12, 26.44], [3.63, 2.26, 27.89], [3.63, 4.18, 7.37], [1.81, 3.13, 8.81], [1.81, 5.23, 10.24], [3.63, 4.19, 13.25], [1.81, 3.14, 14.69], [1.81, 5.24, 16.12], [3.63, 4.19, 19.14], [1.81, 3.14, 20.57], [1.81, 5.24, 22.01], [3.56, 4.22, 25.0], [1.77, 3.1, 26.47], [1.84, 5.26, 28.2], [0.1, 5.27, 40.51], [6.36, 0.5, 40.52], [2.73, 3.74, 40.52], [-2.56, 5.27, 40.63], [0.43, 2.8, 40.62], [4.06, 1.45, 40.62], [-1.78, 3.17, 39.51], [1.85, 1.07, 39.51], [3.65, 5.26, 38.07], [0.95, 3.71, 38.06], [4.58, 0.53, 38.06], [-1.02, 5.27, 38.1], [-0.35, 1.46, 38.1], [3.29, 2.78, 38.1], [1.85, 1.07, 36.81], [-1.78, 3.17, 36.81], [0.06, 5.26, 35.52], [6.37, 0.53, 35.52], [2.75, 3.72, 35.52], [-2.54, 5.27, 35.52], [0.42, 2.79, 35.52], [4.05, 1.46, 35.52], [-1.78, 3.17, 34.22], [1.85, 1.08, 34.22], [3.64, 5.26, 32.99], [0.96, 3.72, 32.99], [4.59, 0.53, 32.99], [-1.02, 5.27, 32.92], [-0.34, 1.46, 32.89], [3.28, 2.78, 32.87], [1.85, 1.06, 31.61], [-1.77, 3.18, 31.65], [0.03, 5.27, 30.32], [6.41, 0.56, 30.24], [2.76, 3.66, 30.2], [-2.6, 5.25, 30.51], [0.45, 2.82, 30.53], [4.08, 1.42, 30.53], [-1.78, 3.16, 29.12], [1.85, 1.07, 28.96]], "largest_force_eV_per_A": 0.057}, "notes_on_the_results": {"warnings": ["The Fermi level has reached r²SCAN's own conduction band, whose carriers hold it back, so the barriers are less sure. The edges are read just behind the relaxed atoms."]}, "run_times": ["structure search with the learned potential PET-MAD and D3 (88 atoms): 205 s on 16 vCPUs (AMD EPYC).", "r²SCAN+rVV10 potentials and edges of a bulk crystal in our DFT code (3 atoms): 5 s on 16 vCPUs (AMD EPYC).", "HSE06 band edges of a bulk crystal in our DFT code (3 atoms): 8 s on 16 vCPUs (AMD EPYC).", "r²SCAN+rVV10 relaxation of a slab in our DFT code, 7 runs (40 to 88 atoms): 23 to 447 s each on 16 vCPUs (AMD EPYC).", "r²SCAN+rVV10 single point of a slab in our DFT code, 7 runs (40 to 88 atoms): 34 to 327 s each on 16 vCPUs (AMD EPYC)."]}